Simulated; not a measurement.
{"series": "Adsorption of SiH2Cl2 on bixbyite In₂O₃(111)", "what_changes": "how the surface is ended", "about": "These values are gathered from the members' own records, and the series may have further members that aren't given here. A pair of members is compared in the methods that have both. The methods disagree on it if two put it in opposite orders, each by more than any stated margin, and it's otherwise too close to tell if one is within that margin. Signs are counted likewise. A percentage is null where the mean size is within the margin. Agreement between methods doesn't show that they're right.", "quantities": [{"quantity": "adsorption energy, in eV", "methods_and_checks": ["Plane-wave PAW DFT, with one adsorbate in a periodic slab's cell. A learned potential proposed the poses, r²SCAN+rVV10 relaxed the best, and the other functionals took its lowest structure, which they relaxed again on metals and left as it was elsewhere, so another form may be lower in them. Each value is for the lowest structure found in which the adsorbate stays whole, counted from the clean slab and the free adsorbate, and is negative for binding. A member that reacted in every start, or in effect in its lowest structure, is missing. Reactions weren't searched for and no barrier was calculated, so a member with no remark on a lower product may be only metastable too. Members can also differ in their cell, as each one's coverage shows, and unlike surfaces in their slab's thickness and in how fully they're ended."], "members": [{"member": "bare bixbyite In₂O₃(111)", "note": "0.6 per nm²; Si bonded to the surface's O at 1.78 Å; the search also met a lower product of a reaction, at -3.11 eV in r²SCAN+rVV10; its class is unchecked against measurements", "r²SCAN+rVV10": -0.99, "rev-vdW-DF2": -0.69, "RPBE-D3": -0.55, "HSE06-D3": -1.17, "ωB97M-V": -1.01}, {"member": "fluorinated bixbyite In₂O₃(111), with 3.4 bridging F per nm²", "note": "0.6 per nm²; Si bonded to the surface's F at 1.62 Å, with 1 Si–Cl bond much stretched, with 1 In–F bond of the slab opened; the search also met a lower product of a reaction, at -1.82 eV in r²SCAN+rVV10; its class is unchecked against measurements; its own record has a doubt", "r²SCAN+rVV10": -1.5, "rev-vdW-DF2": -1.12, "RPBE-D3": -0.87, "HSE06-D3": -1.58, "ωB97M-V": -1.47}, {"member": "fluorinated bixbyite In₂O₃(111), with 10.1 F per nm²", "note": "0.6 per nm²; Si bonded to the surface's F at 1.92 Å; the search also met a lower product of a reaction, at -1.48 eV in r²SCAN+rVV10; its class is unchecked against measurements", "r²SCAN+rVV10": -0.75, "rev-vdW-DF2": -0.49, "RPBE-D3": -0.28, "HSE06-D3": -0.77, "ωB97M-V": -0.8}, {"member": "hydroxylated bixbyite In₂O₃(111), with 3.4 bridging OH per nm²", "note": "0.6 per nm²; Si bonded to the surface's O at 1.64 Å, hydrogen-bonded, with 1 In–O bond of the slab opened; its class is unchecked against measurements; its own record has a doubt", "r²SCAN+rVV10": -1.71, "rev-vdW-DF2": -1.39, "RPBE-D3": -1.28, "HSE06-D3": -1.87, "ωB97M-V": -1.72}], "agreement": {"margin": 0.05, "all methods": {"on_each_member's_sign": {"agree": 4, "disagree": 0}, "on_each_pair's_order": {"agree": 6, "disagree": 0}}, "rev-vdW-DF2 against r²SCAN+rVV10": {"on_each_member's_sign": {"agree": 4, "disagree": 0}, "on_each_pair's_order": {"agree": 6, "disagree": 0}, "mean_difference": 0.315, "mean_absolute_difference_as_percent_of_the_mean_size": 25.5, "mean_absolute_difference_in_changes_between_members_as_percent_of_their_mean_size": 11.2}, "RPBE-D3 against r²SCAN+rVV10": {"on_each_member's_sign": {"agree": 4, "disagree": 0}, "on_each_pair's_order": {"agree": 6, "disagree": 0}, "mean_difference": 0.492, "mean_absolute_difference_as_percent_of_the_mean_size": 39.8, "mean_absolute_difference_in_changes_between_members_as_percent_of_their_mean_size": 18.6}, "HSE06-D3 against r²SCAN+rVV10": {"on_each_member's_sign": {"agree": 4, "disagree": 0}, "on_each_pair's_order": {"agree": 6, "disagree": 0}, "mean_difference": -0.11, "mean_absolute_difference_as_percent_of_the_mean_size": 8.9, "mean_absolute_difference_in_changes_between_members_as_percent_of_their_mean_size": 16.5}, "ωB97M-V against r²SCAN+rVV10": {"on_each_member's_sign": {"agree": 4, "disagree": 0}, "on_each_pair's_order": {"agree": 6, "disagree": 0}, "mean_difference": -0.0125, "mean_absolute_difference_as_percent_of_the_mean_size": 2.2, "mean_absolute_difference_in_changes_between_members_as_percent_of_their_mean_size": 7.4}}}]}